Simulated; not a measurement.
{"formula": "AgH4F5", "space_group": "I4_1/a", "property": "orbital make-up of the electronic states", "method": {"name": "r²SCAN, with Löwdin's projections of the states", "program": "our DFT code", "known_error": "In our tests on 61 crystals, our DFT code and VASP agreed within 0.05 eV on a centre and 1 point on a share nine times in ten, but another choice of orbitals often changes a share by 10 to 60% of itself, and typically moves a centre by 0.1 eV, or by 0.3 for an early metal's d and 0.7 for a metal's p."}, "notes": ["Our DFT code projects the states on free atoms' orbitals, made orthogonal by Löwdin's method, and our own script averages over energy, so counts and shares are approximate.", "A shell's centre is the mean energy of the middle 80% of its filled states, over all its element's atoms, and its marks are the means around their 10% and 90% points. Its count includes its share of the bonds, so a formally empty shell has one too.", "What a shell has below the lowest energy that is counted, as in the 2s bands of N, O and F, is left out, so its count can be short.", "Energies are from the valence-band top, and states are counted down to −12 eV. A shell may have gaps between its marks, so its centre is a mean and needn't be a level. Weight in a distant band can pull a mark far out, and the centre too.", "The shares of the highest filled and the lowest empty state are means over any states that are degenerate with them. Those within 0.3 eV can differ, since a flatter band nearby can outweigh that state.", "The remaining notes are on the crystal's structure and ground state.", "r²SCAN puts Cu's and Ag's filled d levels too high, so such a compound's gap is typically 1 to 2 eV too narrow, and can close."], "caution": "Some of these results are doubtful; see the notes after them.", "values": {"filled_shells": {"Ag 4d": {"electrons_per_atom": 10.0, "centre_eV": -0.39, "lower_mark_eV": -1.3, "upper_mark_eV": -0.1}, "H 1s": {"electrons_per_atom": 0.3, "centre_eV": -7.8, "lower_mark_eV": -8.2, "upper_mark_eV": -6.6}, "F 2p": {"electrons_per_atom": 5.6, "centre_eV": -4.53, "lower_mark_eV": -7.9, "upper_mark_eV": -3.4}}, "shares_within_0.3_eV_of_the_valence_band_top_percent": {"Ag 4d": 90, "F 2p": 9, "the rest": 1}, "shares_within_0.3_eV_of_the_conduction_band_bottom_percent": {"H 1s": 16, "F 2p": 2, "the rest": 82}, "shares_of_the_highest_filled_state_percent": {"Ag 4d": 87, "F 2p": 13}, "shares_of_the_lowest_empty_state_percent": {"H 1s": 17, "F 2p": 1, "the rest": 83}}, "structure": {"origin_choice": 2, "cell": {"a": 5.989, "c": 12.173}, "sites": [["Ag", "4a", 0, 0.25, 0.125], ["H", "16f", 0.1237, 0.0874, 0.6898], ["F", "4b", 0, 0.25, 0.625], ["F", "16f", 0.2115, 0.4813, 0.2679]], "relaxed_in": "r²SCAN", "starting_structure": "a guess, made by putting other elements into another crystal's structure, and relaxing or resizing it with learned potentials"}, "ground_state": {"method": "r²SCAN", "program": "our DFT code", "energy_above_hull_meV_per_atom": 1, "magnetic_order": "none"}, "notes_on_the_results": {"notes": ["The rest of the states lies in shells that aren't named, such as most elements' outer s, or in no orbital, as between the atoms. At the conduction-band bottom it is so large that the named shells are a poor description. Most metals' empty p shells aren't projected on, so their neighbours' counts and shares take in part of that weight."]}, "run_times": {"this_property": ["Our DFT code, r²SCAN single point with density of states (20 atoms, 5×5×5 k-mesh, 11×11×11 k-mesh for the density of states): 24 s on 16 vCPUs (Intel Xeon)."]}}